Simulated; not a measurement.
{"series": "Adsorption of AsH3 on monoclinic HfO₂(-111)", "what_changes": "how the surface is ended", "about": "These values are gathered from the members' own records, and the series may have further members that aren't given here. A pair of members is compared in the methods that have both. The methods disagree on it if two put it in opposite orders, each by more than any stated margin, and it's otherwise too close to tell if one is within that margin. Signs are counted likewise. A percentage is null where the mean size is within the margin. Agreement between methods doesn't show that they're right.", "quantities": [{"quantity": "adsorption energy, in eV", "methods_and_checks": ["Plane-wave PAW DFT, with one adsorbate in a periodic slab's cell. A learned potential proposed the poses, r²SCAN+rVV10 relaxed the best, and the other functionals took its lowest structure, which they relaxed again on metals and left as it was elsewhere, so another form may be lower in them. Each value is for the lowest structure found in which the adsorbate stays whole, counted from the clean slab and the free adsorbate, and is negative for binding. A member that reacted in every start, or in effect in its lowest structure, is missing. Reactions weren't searched for and no barrier was calculated, so a member with no remark on a lower product may be only metastable too. Members can also differ in their cell, as each one's coverage shows, and unlike surfaces in their slab's thickness and in how fully they're ended."], "members": [{"member": "bare monoclinic HfO₂(-111)", "note": "0.8 per nm²; As bonded to the surface's Hf at 2.97 Å; its class is unchecked against measurements", "r²SCAN+rVV10": -0.64, "rev-vdW-DF2": -0.53, "RPBE-D3": -0.55, "HSE06-D3": -0.76, "ωB97M-V": -0.67}, {"member": "chlorinated monoclinic HfO₂(-111), with 2.3 terminal Cl and 6.9 bridging Cl per nm²", "note": "0.8 per nm²; no bond to the surface; its class is unchecked against measurements", "r²SCAN+rVV10": -0.22, "rev-vdW-DF2": -0.2, "RPBE-D3": -0.24, "HSE06-D3": -0.34, "ωB97M-V": -0.27}, {"member": "fluorinated monoclinic HfO₂(-111), with 18.3 F per nm²", "note": "0.8 per nm²; As bonded to the surface's Hf at 3.07 Å, with 1 Hf–F bond of the slab opened; counted from a metastable form of the clean slab; its class is unchecked against measurements", "r²SCAN+rVV10": -0.53, "rev-vdW-DF2": -0.38, "RPBE-D3": -0.31, "HSE06-D3": -0.68, "ωB97M-V": -0.54}, {"member": "hydroxylated monoclinic HfO₂(-111), with 2.3 terminal OH and 2.3 bridging OH per nm²", "note": "0.8 per nm²; As bonded to the surface's Hf at 2.99 Å; its class is unchecked against measurements", "r²SCAN+rVV10": -0.68, "rev-vdW-DF2": -0.56, "RPBE-D3": -0.59, "HSE06-D3": -0.81, "ωB97M-V": -0.73}, {"member": "hydroxylated monoclinic HfO₂(-111), with 2.3 terminal OH, 2.3 bridging OH and 2.3 H₂O per nm²", "note": "0.8 per nm²; As bonded to the surface's Hf at 3.01 Å; its class is unchecked against measurements", "r²SCAN+rVV10": -0.55, "rev-vdW-DF2": -0.43, "RPBE-D3": -0.45, "HSE06-D3": -0.67, "ωB97M-V": -0.56}], "agreement": {"margin": 0.05, "all methods": {"on_each_member's_sign": {"agree": 5, "disagree": 0}, "on_each_pair's_order": {"agree": 8, "disagree": 0, "too_close_to_tell": 2}}, "rev-vdW-DF2 against r²SCAN+rVV10": {"on_each_member's_sign": {"agree": 5, "disagree": 0}, "on_each_pair's_order": {"agree": 8, "disagree": 0, "too_close_to_tell": 2}, "mean_difference": 0.104, "mean_absolute_difference_as_percent_of_the_mean_size": 19.8, "mean_absolute_difference_in_changes_between_members_as_percent_of_their_mean_size": 26.2}, "RPBE-D3 against r²SCAN+rVV10": {"on_each_member's_sign": {"agree": 5, "disagree": 0}, "on_each_pair's_order": {"agree": 8, "disagree": 0, "too_close_to_tell": 2}, "mean_difference": 0.096, "mean_absolute_difference_as_percent_of_the_mean_size": 19.8, "mean_absolute_difference_in_changes_between_members_as_percent_of_their_mean_size": 47.6}, "HSE06-D3 against r²SCAN+rVV10": {"on_each_member's_sign": {"agree": 5, "disagree": 0}, "on_each_pair's_order": {"agree": 8, "disagree": 0, "too_close_to_tell": 2}, "mean_difference": -0.128, "mean_absolute_difference_as_percent_of_the_mean_size": 24.4, "mean_absolute_difference_in_changes_between_members_as_percent_of_their_mean_size": 6.8}, "ωB97M-V against r²SCAN+rVV10": {"on_each_member's_sign": {"agree": 5, "disagree": 0}, "on_each_pair's_order": {"agree": 8, "disagree": 0, "too_close_to_tell": 2}, "mean_difference": -0.03, "mean_absolute_difference_as_percent_of_the_mean_size": 5.7, "mean_absolute_difference_in_changes_between_members_as_percent_of_their_mean_size": 11.7}}}]}